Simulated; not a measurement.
{"formula": "Mn2Ni5Sn", "space_group": "Pbam", "property": "magnetocrystalline anisotropy and orbital moments", "method": {"name": "r²SCAN with spin–orbit coupling, in the projected form, by second variation, summed by tetrahedra, without the spins' canting", "program": "dft", "known_error": "On 20 ferromagnetic metals in our tests, given their measured structures and orders, it had the measured easy direction for 16 and the anisotropy constant within a factor of two for 10, but another order can reverse its sign. r²SCAN has no unique form for spins that can tilt. On 60 random magnets with small cells, in the DFT code but with smearing, older PAW data and coarser k-meshes, the spin–orbit part in its multicollinear form, which we trust less, differed from the projected form's by a median of 21%, and had the other sign for 6."}, "notes": ["The anisotropy field is 2K/M, the magnetic hardness is √(K/μ₀M²), and the bound on the energy product is for a coercivity as large as that field.", "The anisotropy is for 0 K, and includes the dipolar energy. We haven't tested the orbital moments against measurements.", "An element's sites are numbered as they come in the structure.", "The remaining notes are on the crystal's structure and ground state.", "r²SCAN can give a metal moments that are too large, or that the real one lacks, and can choose the wrong order."], "values": {"anisotropy_constant_MJ_per_m3": 0.16, "anisotropy_energy_meV_per_magnetic_atom": 0.014, "easy_axis": "c", "hard_axis": "b", "direction_is_clear_of_the_k_point_error": true, "anisotropy_field_T": 0.32, "magnetic_hardness_parameter": 0.37, "bound_on_the_energy_product_kJ_per_m3": 228, "spin_magnetisation_T": 1.21, "orbital_moments_μB": {"spins along c": {"Mn": 0.015, "Ni1": 0.032, "Ni2": 0.025, "Ni3": 0.042}, "spins along a": {"Mn": 0.017, "Ni1": 0.033, "Ni2": 0.03, "Ni3": 0.037}}}, "structure": {"cell": {"a": 5.163, "b": 10.245, "c": 3.769}, "sites": [["Mn", "4g", 0.2071, 0.1373, 0], ["Ni", "2b", 0, 0, 0.5], ["Ni", "4g", 0.2317, 0.376, 0], ["Ni", "4h", 0.0375, 0.7541, 0.5], ["Sn", "2d", 0, 0.5, 0.5]], "relaxed_in": "r²SCAN", "starting_structure": "a guess, made by putting other elements into a known structure and scaling its cell"}, "ground_state": {"method": "r²SCAN", "program": "dft", "energy_above_hull_meV_per_atom": 42, "magnetic_order": "ferromagnetic"}, "notes_on_the_results": {"notes": ["Spin–orbit coupling is added to the collinear state by second variation. In r²SCAN the spin moments within atomic spheres are Mn 3.66, Ni1 0.60, Ni2 0.58, Ni3 0.71, Sn −0.05 μB. The magnetic atoms are taken to be those of Mn, Ni1, Ni2 and Ni3.", "The easiest direction is c. Spins along a cost 0.0139 meV per magnetic atom more, and along b, the hardest, 0.0219. The barrier between the first two is K = 0.156 MJ/m³, to within about 0.017 from the k-points and how they are summed.", "In meV per magnetic atom, the energy along a less that along c is made of +0.0156 from spin–orbit coupling in second variation with smearing, −0.0009 from removing the smearing and −0.0008 from the dipolar fields between the atoms (without a sample's shape). Half the change in each element's spin–orbit energy is Mn +0.0093, Ni +0.0073, Sn −0.0003. That splits what two elements cause together equally between them, and would add up to the first part if second order were exact.", "Orbital moments are means over a site's atoms, projected on orthogonalised (Löwdin) atomic orbitals, in second variation, and positive where parallel to the atom's spin.", "The dipolar part is summed over the spin density of the run without spin–orbit coupling. It leaves out each atom's field on itself, taking an atom to be all the points that lie nearest to it.", "In its projected form, r²SCAN sees the spin density only along the direction that is being tested, so a tilt of the spins away from that direction has no exchange field. Symmetry lets the spins cant when they lie along some of these directions. The projected form leaves out the energy of that canting, which can exceed the whole anisotropy, and reverse its sign.", "The finest k-mesh has 1,728 points. The directions' energies are summed on it by tetrahedra, which have no smearing but converge more slowly with the k-mesh. The density, the spin and orbital moments and the elements' shares have a Gaussian smearing of 0.1 eV. The PAW data and the cutoff, of 528 eV, are the defaults of the DFT code."]}, "run_times": {"this_property": ["r²SCAN single point (16 atoms, 216 k-points, spin-polarised): 63 s on 8 vCPUs (Intel Xeon).", "NumPy and SciPy, dipolar sum over the spin density: 12 s on 8 vCPUs (Intel Xeon).", "r²SCAN single point with force-theorem magnetic anisotropy, continued from the converged state (16 atoms, 216 k-points, 1,728-point k-mesh for the non-self-consistent bands, spin-polarised): 11 min on 8 vCPUs (Intel Xeon).", "Together these used 99 vCPU-minutes."]}}